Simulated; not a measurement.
{"series": "Pairs of a vacancy of Zn with a defect on a site of Te in zinc-blende ZnTe, at the charge -2", "what_changes": "the partner", "about": "These values are gathered from the members' own records, and the series may have further members that aren't given here. A pair of members is compared in the methods that have both. The methods disagree on it if two put it in opposite orders, each by more than any stated margin, and it's otherwise too close to tell if one is within that margin. Signs are counted likewise. A percentage is null where the mean size is within the margin. Agreement between methods doesn't show that they're right.", "quantities": [{"quantity": "the relaxation volume with the Fermi level tied to the valence band's edge, in Å³", "methods_and_checks": ["Plane-wave PAW DFT, from supercells' stresses, with each method on its own lattice. Against measurements, and as a share of their mean size, HSE06 missed the volumes of 12 dopants in Si, Ge, GaAs and diamond by 20% on average, the pressure shifts of 16 levels in Si, Ge, GaAs and InP by 19%, and the traceless dipoles of 6 defects in Si and diamond by 26%, with every clear sign right. Most of those levels' shifts are largely the band's own. No other host was checked, and so no oxide or nitride."], "members": [{"member": "N on a site of Te", "note": "In the search this pair lay above its separated parts at every Fermi level, so it isn't bound, and would last only while they can't move.", "HSE06": -43.5, "DD-r²SCAN": -42.9, "r²SCAN": -44.2}, {"member": "P on a site of Te", "note": "In the search this pair lay above its separated parts at every Fermi level, so it isn't bound, and would last only while they can't move.", "HSE06": -25.1, "DD-r²SCAN": -25.5, "r²SCAN": -26.9}, {"member": "a vacancy of Te", "HSE06": -30.8, "DD-r²SCAN": -32.0, "r²SCAN": -32.5}], "agreement": {"margin": 0.7, "all methods": {"on_each_member's_sign": {"agree": 3, "disagree": 0}, "on_each_pair's_order": {"agree": 3, "disagree": 0}}, "DD-r²SCAN against HSE06": {"on_each_member's_sign": {"agree": 3, "disagree": 0}, "on_each_pair's_order": {"agree": 3, "disagree": 0}, "mean_difference": -0.333, "mean_absolute_difference_as_percent_of_the_mean_size": 2.2, "mean_absolute_difference_in_changes_between_members_as_percent_of_their_mean_size": 9.8}, "r²SCAN against HSE06": {"on_each_member's_sign": {"agree": 3, "disagree": 0}, "on_each_pair's_order": {"agree": 3, "disagree": 0}, "mean_difference": -1.4, "mean_absolute_difference_as_percent_of_the_mean_size": 4.2, "mean_absolute_difference_in_changes_between_members_as_percent_of_their_mean_size": 6.0}}}]}